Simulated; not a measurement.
{"title": "Ordered monolayers of R–COOH (R = octyl) on bare Cu(100)", "method": "Plane-wave PAW DFT in VASP 6.6.1, at 0 K with no vibrations. rev-vdW-DF2 relaxed the structures, and r²SCAN+rVV10, optB88-vdW and BEEF-vdW are single points on those. The three vdW-DFs use VASP's recommended PAW datasets at 500 eV, and r²SCAN+rVV10 harder ones at 600 eV. The single points have real-space projectors, a dipole correction and on a metal a finer mesh of k-points than the relaxations. Smearing is Gaussian, of 0.15 eV on a metal and otherwise 0.03, and energies are extrapolated to none. At each density, rigid molecules with extended chains were packed from random starts, the learned potential PET-MAD-S with D3 relaxed and varied the best of those, and DFT relaxed the lowest few. The free molecule is the lowest of up to four conformers, with its chain extended.", "known_errors": "This kind of calculation missed our marks against measured monolayers, each of which was compared at its measured density, or else at the one with the lowest energy per molecule. For 33 layers the change of work function was off by 0.5 to 0.6 eV (69 to 87%, by the functional), mostly too negative, which is about as poor as guessing one value. Only 8 of those were measured from a clean face, and there rev-vdW-DF2 was off by 0.4 eV (56%). The tilts of 22 were off by 23° (109%), mostly too large. The thicknesses of 13 were off by 18%, and the densities of 18 by 19%, both mostly too small. The energies are unchecked. A second, harder search of 55 random layers found a packing over 0.1 eV lower for 3 of them, by up to 0.3 eV (16%). It moved their changes of work function, which depend strongly on the packing, by about 0.14 eV (12%) on average, and by up to 1.6 eV. Finer k-points moved 16 layers' energies by at most 0.02 eV (0.3% on average). The layer is a perfect crystal with at most three molecules in its cell, on a flat face. So small a cell can space the heads unevenly, which overstates a layer's crowding. A real layer has disordered chains, domains and pinholes, and may rebuild the face, as thiolates do on Cu, Ag and Au by binding adatoms. The search started from the stated form of the head, with acidic protons free to move, so another form may be lower. No barrier to forming the layer, or to its falling apart, was calculated. The energies leave out the entropy that a gas loses on binding, and any solvent, so they don't by themselves say which density forms. ", "face": {"name": "bare Cu(100)", "made": "The slab was cut from the bulk crystal, with 4 atomic layers. The lowest 2 are held at the bulk's places. It keeps the lattice constants of r²SCAN+rVV10, and was relaxed again in each layer's own cell."}, "molecule": {"formula": "C₉H₁₈O₂", "smiles": "OC(=O)CCCCCCCC", "R": "octyl"}, "equation": "R–COOH → RCOO* + ½ H₂", "notation": "* marks what is on the face, and a negative energy is downhill from the clean face and the gas. A tilt is from the face's normal, and the thickness runs from the clean face's highest atom to each molecule's highest, both other than H, and is averaged over the cell's molecules. The change of work function is that of the vacuum level over the face, against that under the slab.", "layers": [{"molecules_per_nm²": 5.26, "area_per_molecule_Å²": 19.0, "molecules_in_the_cell": 2, "k_points": "6×9", "energy_of_the_equation_per_molecule_eV": {"rev-vdW-DF2": -1.52, "r²SCAN+rVV10": -1.8, "optB88-vdW": -1.92, "BEEF-vdW": -1.05}, "energy_per_area_in_rev-vdW-DF2_eV_per_nm²": -8.0, "change_of_work_function_eV": {"rev-vdW-DF2": -0.82, "r²SCAN+rVV10": -0.84, "optB88-vdW": -0.73, "BEEF-vdW": -0.63}, "work_function_of_the_clean_slab_eV": {"rev-vdW-DF2": 4.82, "r²SCAN+rVV10": 4.66, "optB88-vdW": 4.84, "BEEF-vdW": 4.74}, "tilt_of_each_tail_degrees": [31, 32], "thickness_Å": 11.4, "gauche_bonds_within_the_cell's_tails": 0, "each_molecule's_bonds_to_the_face_Å": ["O–Cu 1.96, O–Cu 1.96", "O–Cu 1.96, O–Cu 1.98"], "packings_relaxed_with_the_potential": 78, "DFT's_other_packings_above_it_eV_per_molecule": [0.0, 0.01]}, {"molecules_per_nm²": 4.51, "area_per_molecule_Å²": 22.2, "molecules_in_the_cell": 2, "k_points": "5×7", "energy_of_the_equation_per_molecule_eV": {"rev-vdW-DF2": -1.53, "r²SCAN+rVV10": -1.8, "optB88-vdW": -1.91, "BEEF-vdW": -1.14}, "energy_per_area_in_rev-vdW-DF2_eV_per_nm²": -6.9, "change_of_work_function_eV": {"rev-vdW-DF2": -0.99, "r²SCAN+rVV10": -1.03, "optB88-vdW": -0.93, "BEEF-vdW": -0.81}, "work_function_of_the_clean_slab_eV": {"rev-vdW-DF2": 4.81, "r²SCAN+rVV10": 4.65, "optB88-vdW": 4.83, "BEEF-vdW": 4.73}, "tilt_of_each_tail_degrees": [38, 38], "thickness_Å": 10.4, "gauche_bonds_within_the_cell's_tails": 0, "each_molecule's_bonds_to_the_face_Å": ["O–Cu 2.01, O–Cu 2.06, O–Cu 2.23", "O–Cu 2.00, O–Cu 2.06, O–Cu 2.23"], "packings_relaxed_with_the_potential": 80, "DFT's_other_packings_above_it_eV_per_molecule": [0.0, 0.01]}, {"molecules_per_nm²": 3.94, "area_per_molecule_Å²": 25.4, "molecules_in_the_cell": 1, "k_points": "8×9", "energy_of_the_equation_per_molecule_eV": {"rev-vdW-DF2": -1.52, "r²SCAN+rVV10": -1.84, "optB88-vdW": -1.9, "BEEF-vdW": -1.03}, "energy_per_area_in_rev-vdW-DF2_eV_per_nm²": -6.0, "change_of_work_function_eV": {"rev-vdW-DF2": -0.88, "r²SCAN+rVV10": -0.92, "optB88-vdW": -0.78, "BEEF-vdW": -0.72}, "work_function_of_the_clean_slab_eV": {"rev-vdW-DF2": 4.82, "r²SCAN+rVV10": 4.66, "optB88-vdW": 4.82, "BEEF-vdW": 4.73}, "tilt_of_each_tail_degrees": [49], "thickness_Å": 9.0, "gauche_bonds_within_the_cell's_tails": 0, "each_molecule's_bonds_to_the_face_Å": ["O–Cu 2.04, O–Cu 2.05, O–Cu 2.10"], "packings_relaxed_with_the_potential": 73, "DFT's_other_packings_above_it_eV_per_molecule": [0.01, 0.01]}], "between_the_densities": {"molecules_per_nm²_with_the_lowest_energy_per_molecule": {"rev-vdW-DF2": 4.51, "r²SCAN+rVV10": 3.94, "optB88-vdW": 5.26, "BEEF-vdW": 4.51}, "one_density_is_within_0.05_eV_of_the_lowest_in_every_method": true, "energy_of_each_added_molecule_eV": {"from 3.94 to 4.51 per nm²": {"rev-vdW-DF2": -1.6, "r²SCAN+rVV10": -1.6, "optB88-vdW": -2.0, "BEEF-vdW": -1.9}, "from 4.51 to 5.26 per nm²": {"rev-vdW-DF2": -1.4, "r²SCAN+rVV10": -1.8, "optB88-vdW": -2.0, "BEEF-vdW": -0.5}}, "note": "An added molecule's energy is a small difference between two layers, which magnifies their errors several times."}, "structure_of_one_layer": {"molecules_per_nm²": 4.51, "cell_Å": [[-7.552, 2.518, 0.0], [-2.518, -5.035, 0.0], [0.0, 0.0, 36.0]], "atoms_Å": ["Cu -6.29 -1.26 1.00 held", "Cu -5.04 0.00 2.78 held", "Cu -3.80 1.24 4.64", "Cu -5.03 -2.52 6.32", "Cu -6.29 1.26 1.00 held", "Cu -7.55 -2.52 2.78 held", "Cu -6.31 -1.26 4.60", "Cu -5.01 -0.04 6.45", "Cu -3.78 -1.26 1.00 held", "Cu -2.52 0.00 2.78 held", "Cu -3.75 -3.77 4.62", "Cu -2.55 -2.49 6.52", "Cu -3.78 1.26 1.00 held", "Cu -5.04 -2.52 2.78 held", "Cu -3.76 -1.25 4.64", "Cu -2.54 0.05 6.45", "Cu -1.26 -1.26 1.00 held", "Cu 0.00 0.00 2.78 held", "Cu -8.82 -1.25 4.68", "Cu -7.54 -0.01 6.43", "Cu -3.78 -3.78 1.00 held", "Cu -2.52 -2.52 2.78 held", "Cu -1.25 -1.28 4.64", "Cu -0.02 0.02 6.46", "Cu -8.81 -1.26 1.00 held", "Cu -7.55 0.00 2.78 held", "Cu -6.30 1.29 4.65", "Cu -7.57 -2.56 6.49", "O -2.16 -2.22 8.47", "C -1.59 -1.16 8.89", "O -1.43 -0.09 8.18", "C -1.10 -1.16 10.32", "C -0.28 0.05 10.77", "C 0.10 -0.09 12.24", "C 0.88 1.09 12.82", "C 1.23 0.91 14.29", "C 1.99 2.08 14.91", "C 2.33 1.89 16.38", "C 3.07 3.08 16.99", "H -2.00 -1.26 10.96", "H -0.54 -2.10 10.47", "H 0.63 0.14 10.14", "H -0.85 0.98 10.59", "H 0.69 -1.01 12.39", "H -0.82 -0.23 12.84", "H 0.29 2.02 12.69", "H 1.81 1.25 12.23", "H 0.30 0.74 14.87", "H 1.83 -0.02 14.41", "H 2.93 2.26 14.34", "H 1.39 3.01 14.78", "H 1.39 1.71 16.95", "H 2.93 0.97 16.50", "H 2.46 4.00 16.92", "H 4.01 3.28 16.44", "H 3.32 2.92 18.05", "O -7.17 -2.30 8.43", "C -6.51 -1.29 8.82", "O -6.44 -0.17 8.17", "C -5.75 -1.42 10.12", "C -4.98 -0.20 10.60", "C -4.53 -0.38 12.05", "C -3.75 0.80 12.62", "C -3.38 0.61 14.09", "C -2.62 1.79 14.70", "C -2.28 1.60 16.17", "C -1.52 2.79 16.77", "H -6.49 -1.74 10.88", "H -5.08 -2.29 10.00", "H -4.11 -0.01 9.94", "H -5.61 0.71 10.51", "H -3.92 -1.30 12.14", "H -5.42 -0.56 12.68", "H -4.36 1.72 12.52", "H -2.83 0.98 12.03", "H -4.31 0.43 14.68", "H -2.78 -0.31 14.20", "H -1.69 1.97 14.12", "H -3.22 2.72 14.58", "H -3.21 1.42 16.75", "H -1.67 0.68 16.29", "H -2.13 3.71 16.71", "H -0.59 2.98 16.22", "H -1.27 2.63 17.82"]}, "run_times": ["rev-vdW-DF2 relaxation of a molecule in VASP, with the learned potential PET-MAD-S choosing the steps, 2 runs (29 atoms): 282 to 550 s each on 32 vCPUs (AMD EPYC, Intel Xeon).", "single points of a molecule in VASP, in rev-vdW-DF2, optB88-vdW, BEEF-vdW (29 atoms): 417 s on 32 vCPUs (AMD EPYC).", "single points of a molecule in VASP, in r²SCAN+rVV10 (29 atoms): 352 s on 32 vCPUs (AMD EPYC).", "rev-vdW-DF2 relaxation of a molecule in VASP, with the learned potential PET-MAD-S choosing the steps (2 atoms): 160 s on 8 vCPUs (AMD EPYC).", "single points of a molecule in VASP, in rev-vdW-DF2, optB88-vdW, BEEF-vdW (2 atoms): 206 s on 8 vCPUs (AMD EPYC).", "single points of a molecule in VASP, in r²SCAN+rVV10 (2 atoms): 183 s on 8 vCPUs (AMD EPYC).", "search over packings with the learned potential PET-MAD-S and D3, 2 runs (80 to 84 atoms): 388 to 532 s each on 32 vCPUs (AMD EPYC).", "rev-vdW-DF2 relaxation in VASP, with the learned potential PET-MAD-S choosing the steps, 6 runs (80 to 84 atoms): 1,247 to 4,232 s each on 32 vCPUs (AMD EPYC, Intel Xeon).", "rev-vdW-DF2 relaxation in VASP, with the learned potential PET-MAD-S choosing the steps, 10 runs (16 to 44 atoms): 392 to 2,065 s each on 16 vCPUs (AMD EPYC, Intel Xeon).", "single points in VASP, in rev-vdW-DF2, optB88-vdW, BEEF-vdW, 2 runs (80 to 84 atoms): 1,605 to 2,317 s each on 32 vCPUs (AMD EPYC, Intel Xeon).", "single points in VASP, in r²SCAN+rVV10, 6 runs (16 to 84 atoms): 1,277 to 2,284 s each on 32 vCPUs (AMD EPYC, Intel Xeon).", "single points in VASP, in rev-vdW-DF2, with spin, 2 runs (80 to 84 atoms): 894 to 1,758 s each on 32 vCPUs (AMD EPYC, Intel Xeon).", "single points in VASP, in rev-vdW-DF2, optB88-vdW, BEEF-vdW, 6 runs (16 to 44 atoms): 826 to 2,838 s each on 16 vCPUs (AMD EPYC, Intel Xeon).", "search over packings with the learned potential PET-MAD-S and D3 (44 atoms): 269 s on 16 vCPUs (AMD EPYC).", "single points in VASP, in rev-vdW-DF2, with spin (44 atoms): 562 s on 16 vCPUs (Intel Xeon)."]}